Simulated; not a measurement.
{"formula": "La4MgPd15", "space_group": "P4/mmm", "property": "orbital make-up of the electronic states", "method": {"name": "r²SCAN, with Löwdin's projections of the states", "program": "our DFT code", "known_error": "In our tests on 61 crystals, our DFT code and VASP agreed within 0.05 eV on a centre and 1 point on a share nine times in ten, but another choice of orbitals often changes a share by 10 to 60% of itself, and typically moves a centre by 0.1 eV, or by 0.3 for an early metal's d and 0.7 for a metal's p."}, "notes": ["Our DFT code projects the states on free atoms' orbitals, made orthogonal by Löwdin's method, and our own script averages over energy, so counts and shares are approximate.", "A shell's centre is the mean energy of the middle 80% of its filled states, over all its element's atoms, and its marks are the means around their 10% and 90% points. Its count includes its share of the bonds, so a formally empty shell has one too.", "Energies are from the Fermi level, and states are counted down to −12 eV, or −17 for La 5d. A shell may have gaps between its marks, so its centre is a mean and needn't be a level. Weight in a distant band can pull a mark far out, and the centre too.", "Densities of states are of both spins, and are converged to about 5%, except beside narrow peaks and in dips. Those at the Fermi level are averaged over about 0.1 eV, so beside a steep edge they take in its tail.", "The rest of the states lies in shells that aren't named, such as most elements' outer s, or in no orbital, as between the atoms. Most metals' empty p shells aren't projected on, so their neighbours' counts and shares take in part of that weight.", "The d shell of La is wide enough to take in part of the neighbours' states, so its weight in the filled states and at the Fermi level can be too high.", "The f shell of La is empty in the free atom, so its count is mixed in from other states, and its weight in the filled states and at the Fermi level depends much on the projection."], "structure": {"cell": {"a": 4.178, "c": 20.509}, "sites": [["La", "2g", 0, 0, 0.1892], ["La", "2g", 0, 0, 0.3968], ["Mg", "1a", 0, 0, 0], ["Pd", "1c", 0.5, 0.5, 0], ["Pd", "2e", 0, 0.5, 0.5], ["Pd", "2h", 0.5, 0.5, 0.1925], ["Pd", "2h", 0.5, 0.5, 0.3968], ["Pd", "4i", 0, 0.5, 0.0884], ["Pd", "4i", 0, 0.5, 0.2944]], "relaxed_in": "r²SCAN", "starting_structure": "a guess, made by putting other elements into another crystal's structure, and relaxing or resizing it with learned potentials"}, "values": {"filled_shells": {"La 5d": {"electrons_per_atom": 2.2, "centre_eV": -2.95, "lower_mark_eV": -4.4, "upper_mark_eV": -0.7}, "La 4f": {"electrons_per_atom": 0.3, "centre_eV": -2.39, "lower_mark_eV": -3.8, "upper_mark_eV": -1.0}, "Pd 4d": {"electrons_per_atom": 9.3, "centre_eV": -2.57, "lower_mark_eV": -4.0, "upper_mark_eV": -1.1}}, "states_at_the_fermi_level_per_eV_per_atom": 0.45, "mean_states_per_eV_per_atom_in_ranges_from_the_fermi_level": {"−1.5 to 0 eV": 0.97, "−0.3 to 0 eV": 0.58, "0 to 0.3 eV": 0.29, "0 to 1.5 eV": 0.18}, "shares_at_the_fermi_level_percent": {"Pd 4d": 50, "La 5d": 18, "La 4f": 1, "the rest": 30}, "states_at_the_fermi_level_per_eV_per_atom_of_its_element": {"La 5d": 0.41, "La 4f": 0.03, "Pd 4d": 0.3}}, "ground_state": {"method": "r²SCAN", "program": "our DFT code", "energy_above_hull_meV_per_atom": 12, "magnetic_order": "none"}, "notes_on_the_results": {"notes": ["Within 1.5 eV of the Fermi level the density of states, per eV and atom and averaged over about 0.1 eV, is highest (1.82) at the lower end of that range. Within 1.5 eV of the Fermi level it is lowest (0.11) at the upper end of that range."]}, "run_times": {"this_property": ["Our DFT code, r²SCAN single point with density of states (20 atoms, 243 k-points, 1,024-point k-mesh for the density of states): 2.8 min on 16 vCPUs (Intel Xeon)."]}}